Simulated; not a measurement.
{"formula": "Fr2TiS3", "space_group": "Cmcm", "property": "relaxed structure and formation energy", "method": {"name": "r²SCAN+rVV10", "program": "dft", "known_error": "On compounds with a large volume per atom in our tests, it missed measured formation enthalpies by 0.06 eV per atom and volumes by 1.7% on average."}, "notes": ["A learned potential took the relaxation's first steps, and DFT finished it. No distortion of lower symmetry was looked for, except any that an order of spins or orbitals brings, so the crystal may be unstable against one.", "The values with spin–orbit coupling rest on a further run, with no atom moved. All the others leave it out.", "The hull is built from a list of measured and predicted phases of these elements, in the same method. Most of those were relaxed by a learned potential and then loosely by DFT, which in a few left the potential's cell as it was.", "A label such as S1 counts that element's sites, in the structure's order.", "Nearly all the compounds of Fr from which the hull is built are copies of like elements' compounds, so a missing competing phase is likelier than usual.", "Francium has no stable isotope, so this crystal is radioactive.", "The gap in r²SCAN+rVV10 is typically 20 to 30% too narrow, by our tests."], "structure": {"cell": {"a": 12.781, "b": 9.149, "c": 6.544}, "sites": [["Fr", "8g", 0.1561, 0.1589, 0.25], ["Ti", "4c", 0, 0.5773, 0.25], ["S", "4c", 0, 0.8212, 0.25], ["S", "8e", 0.3744, 0, 0]], "relaxed_in": "r²SCAN+rVV10", "before_relaxation": {"source": "a guess, made by putting other elements into another crystal's structure, with its cell estimated from like compounds, by learned potentials and a fit to DFT's volumes", "space_group": "Cmcm", "cell": {"a": 12.834, "b": 9.226, "c": 6.657}, "sites": [["Fr", "8g", 0.1567, 0.1612, 0.25], ["Ti", "4c", 0, 0.5793, 0.25], ["S", "4c", 0, 0.8244, 0.25], ["S", "8e", 0.3729, 0, 0]]}}, "values": {"formation_energy_eV_per_atom": -1.61, "energy_above_hull_meV_per_atom": 0, "band_gap_eV": 1.57, "gap_is_direct": true, "least_direct_gap_eV": 1.57, "density_g_per_cm3": 5.12, "volume_Å3_per_atom": 31.88, "magnetic_order": "none", "formation_energy_with_spin_orbit_eV_per_atom": -1.613, "band_gap_with_spin_orbit_eV": 1.57, "least_direct_gap_with_spin_orbit_eV": 1.57, "dimensions_of_bonding": 3, "is_polar": false, "nearest_neighbours_Å": {"Ti–S": 2.23, "Fr–S": 3.54}, "neighbours": {"Fr": "7 S at 3.54 to 3.84 Å", "Ti": "5 S (1 at 2.23 and 4 at 2.40 Å) [TiS₅ square pyramid]", "S1": "1 Ti at 2.23 Å and 6 Fr (2 at 3.68 and 4 at 3.84 Å)", "S2": "2 Ti at 2.40 Å (96° apart) and 4 Fr (2 at 3.54 and 2 at 3.55 Å)"}, "shortest_distances_of_other_pairs_Å": {"Ti–Ti": 3.56, "Fr–Fr": 3.99}, "lowest_mixture_of_other_formulas": [{"formula": "Fr4TiS4", "space_group": "P4_2/nmc", "share_of_atoms": 0.686, "formation_energy_eV_per_atom": -1.521, "structure_is_by_analogy": true}, {"formula": "FrTi4S8", "space_group": "R-3m", "share_of_atoms": 0.277, "formation_energy_eV_per_atom": -1.598, "structure_is_by_analogy": true}, {"formula": "Fr4Ti3S14", "space_group": "C2/c", "share_of_atoms": 0.037, "formation_energy_eV_per_atom": -1.19, "structure_is_by_analogy": true}], "energy_above_that_mixture_meV_per_atom": -80}, "notes_on_the_results": {"notes": ["Through its 5 S, Ti shares edges with 2 Ti. That count leaves out Fr.", "The formation energy is relative to bcc Fr (a calculated form, as the solid has never been made), ω-Ti (lower in r²SCAN+rVV10 than its usual form) and orthorhombic S₈.", "No other structure of this formula was found to lie lower.", "The relaxed crystal is itself among the listed phases, one built by analogy with a form of Cs₂TiS₃.", "No moments survive from a start with parallel spins.", "The band gap is direct, at Γ."]}, "run_times": {"relaxation_and_ground_state": ["The learned potential PET-MAD, first guess at the structure, which DFT may not use (12 atoms): 10 s on 4 vCPUs (AMD EPYC).", "r²SCAN+rVV10 single point, 3 runs (12 atoms): from 34 s (3×3×3 k-mesh) to 88 s (24 k-points, spin-polarised) on 4 vCPUs (Intel Xeon), summing to 3.1 min.", "r²SCAN+rVV10 relaxation (12 atoms, 24 k-points, 6 steps): 2.8 min on 4 vCPUs (Intel Xeon).", "r²SCAN+rVV10 single point with band energies (12 atoms, 24 k-points, bands at 51 k-points): 22 s on 16 vCPUs (Intel Xeon).", "r²SCAN+rVV10 single point with band energies (12 atoms, 24 k-points, bands at 8 k-points): 42 s on 4 vCPUs (Intel Xeon).", "r²SCAN+rVV10+SOC single point with band energies (12 atoms, 3×3×3 k-mesh, bands at 8 k-points): 47 s on 16 vCPUs (Intel Xeon).", "Together these used 46 vCPU-minutes."]}}